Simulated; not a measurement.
{"material": "F-43m SiC(111)B on R-3 CaSnO₃(01-12)", "family": "junctions of semiconductors and insulators", "design": {"substrate": "CaSnO3 R-3", "film": "SiC", "fit": 1}, "method": "One abrupt interface between two stoichiometric slabs in vacuum, at 0 K, with the film strained to the substrate. Indices are on the axes of each space group's standard setting. Each crystal was relaxed beforehand in r²SCAN+rVV10 in VASP. The learned potential PET-MAD ranked its faces and endings, and with D3 chose the arrangement, and but for magnetic metals and some other magnets set the film's thinning and inner displacements and each slab's far face, which DFT holds as they are. r²SCAN+rVV10 in our DFT code (PAW, 480 eV, dipole correction) relaxed up to 6 Å on each side of the interface, and the same atoms of each slab alone, for up to three pairs of endings. The values are those of the pair whose joined cell has the lowest energy in that DFT, once their unlike far faces are allowed for. The joined cells have the same atoms, and what one far face costs more than another is taken from single points of the same method, on slabs as wide as one repeat of the ending, which have those far faces, as the potential relaxed them, under the same top. Band edges are those of the unstrained bulk crystals in HSE06, plus any spin–orbit shift, lined up by the atoms' potentials in each slab's middle, and followed to the interface along any field there. The spin–orbit shifts of CaSnO₃ are from r²SCAN in VASP.", "check_against_measurements": {"summary": "The valence offsets were compared with published measurements on 103 pairs, whatever face was measured, and the conduction offsets on 40, many of them derived from measured gaps. They were 0.91 and 0.93 eV off (root mean square). Half of the valence offsets were within 0.38 eV, but 19 missed by over 1 eV, and the worst by 3.9 eV. Sorted afterwards, those with a face that is said to be made neutral by a partly filled plane, or with a warning of a field, did no better than predicting no change, and those with a gap of over 6 eV were about 1.2 eV off. The work and the dipole are unchecked. About a fifth of the library was added after this comparison: most of its magnets, ordered alloys and semimetals, every crystal of over 24 atoms, and those with Pr, Nd or a noble gas.", "properties": {"valence offset": {"bar": "missed, with a mean error in a change of 0.92 eV, against a bar of 0.35 and 1.76 for predicting no change", "least_change_taken_as_resolved": "0.95 eV"}, "conduction offset": {"bar": "missed, with a mean error in a change of 0.70 eV, against a bar of 0.35 and 1.42 for predicting no change", "least_change_taken_as_resolved": "0.95 eV"}}}, "known_limit": "Our DFT code often warns that a k-mesh, which is shifted off Γ, lacks the crystal's symmetry. For 107 bulk crystals with that warning, the HSE06 gaps were within 0.1 eV of VASP's. Its effect on the slabs is untested.", "warnings": ["Nothing tests how far the two crystals would react in time, or whether this interface could be grown. Other faces, endings or oxygen contents can give very different values."], "caution": "Some of these results are doubtful; see the notes after them.", "substrate": {"formula": "CaSnO3", "space_group": "R-3", "lattice_lengths_A": [5.504, 5.504, 15.254], "face": "(01-12)", "cells_in_the_ending": 1, "outer_planes_before_relaxing": "O₂, CaSn at 0.5 Å, O₂ at 1.3 Å, CaSnO at 2.2 Å", "on_the_relaxed_bare_face": "each element's outermost atom lies at a depth of 0.0 Å for O, 0.3 Å for Ca and 0.7 Å for Sn", "hse06_gap_eV": 4.8, "r2scan_rvv10_gap_without_spin_orbit_coupling_eV": 3.74, "spin_orbit_coupling_included": true, "bare_ionisation_energy_eV": 7.03, "bare_electron_affinity_eV": 2.23}, "film": {"formula": "SiC", "space_group": "F-43m", "lattice_lengths_A": [4.35, 4.35, 4.35], "face": "(111)B", "cells_in_the_ending": 4, "outer_planes_before_relaxing": "Si, C₄ at 1.9 Å, Si₄ at 2.5 Å", "on_the_relaxed_bare_face": "each element's outermost atom lies at a depth of 0.0 Å for Si and 0.9 Å for C", "note": "The lattice lengths are the unstrained crystal's, and the bare levels the strained film's.", "hse06_gap_eV": 2.22, "r2scan_rvv10_gap_without_spin_orbit_coupling_eV": 1.68, "spin_orbit_coupling_included": false, "bare_ionisation_energy_eV": 5.9, "bare_electron_affinity_eV": 3.68}, "fit": "8 cells of SiC(111)B on 2 of CaSnO₃(01-12), with [10-1] along [01-1-1], in 66.0 Å² and 244 atoms; the film is strained by +3.3% and −2.5% in the plane and +0.0% along its normal", "values": {"valence_offset_eV": 2.6, "conduction_offset_eV": 0.03, "work_of_separation_J_per_m2": 2.1, "shortest_distance_across_A": 1.63, "interface_dipole_eV": 1.47, "alignment": "between types I and II, as the two conduction edges are nearly level"}, "standard_errors": {}, "definitions": {"valence_offset_eV": "The film's valence edge less the substrate's.", "conduction_offset_eV": "The film's conduction edge less the substrate's.", "work_of_separation_J_per_m2": "The energy to part the interface into two relaxed slabs, with the film still strained.", "shortest_distance_across_A": "The shortest distance between an atom of the substrate and one of the film.", "interface_dipole_eV": "How far joining raises the film's levels against the substrate's, from where a common vacuum level puts them."}, "search": ["the learned potential PET-MAD, with D3's dispersion, relaxed 32 placings of 2 pairs of endings, and has a work of separation of 2.18 J/m² for this one", "CaSnO₃ ends, before relaxing and in one cell of its face, in O₂, CaSn at 0.5 Å, O₂ at 1.3 Å, CaSnO at 2.2 Å", "SiC(111)B is made neutral by a partly filled outer plane, and ends, before relaxing and in 4 cells of its face, in Si, C₄ at 1.9 Å, Si₄ at 2.5 Å"], "other_endings": ["in the same DFT with SiC ending in C₃, Si₄ at 0.6 Å, C₄ at 2.5 Å, which ranks 0.52 J/m² behind: valence offset +1.99 eV, conduction offset −0.58 eV, dipole +2.65 eV and work of separation 2.45 J/m², with a bare ionisation energy of 7.69 eV for SiC and C–O nearest across (its joined cell's furthest atom, of O, moved 2.10 Å; less sure, for a field in a slab, states deep in a bare slab's gap, a rearranged joined cell and the start of a reaction or of mixing)"], "bonding": "shortest distance across 1.63 Å (Si–O, the film's atom first); contacts within 1.17 times their covalent radii and 0.7 Å of both atoms' shortest: Si–O 4.5 per nm² at 1.63–1.67 Å, C–Sn 1.5 per nm² at 2.32 Å, C–Ca 7.6 per nm² at 2.63–2.92 Å, Si–Ca 3.0 per nm² at 3.17–3.25 Å", "structure": {"cell_A": [[0.0, 5.996, 0.0], [-11.007, 0.0, 0.0], [0.0, 0.0, 56.0]], "symbols": "O O Ca Sn O O Sn Ca O O O O Ca Sn O O Sn Ca O O O O Ca Sn O O Sn Ca O O O O Ca Sn O O Sn Ca O O O O Ca Sn O O Sn Ca O O O O Ca Sn O O Sn Ca O O O O Ca Sn O O Sn Ca O O O O Ca Sn O O Sn Ca O O O O Ca Sn O O Sn Ca O O O O Ca Sn O O Sn Ca O O Si Si Si C C C C Si Si Si Si C C C C Si Si Si Si C C C C Si Si Si Si C C C C Si Si Si Si C C C C Si Si Si Si C C C C Si Si Si Si C C C C Si Si Si Si C C C C Si Si Si Si C C C C Si Si Si Si C C C C Si Si Si Si C C C C Si Si Si Si C C C C Si Si Si Si C C C C Si Si Si Si C C C C Si Si Si Si C C C C Si Si Si Si C C C C Si Si Si Si C C C C Si Si Si Si C C C C Si", "substrate_atoms": 100, "positions_from_the_learned_potential_A": [[-4.89, 4.53, 7.29], [-3.82, 1.42, 7.57], [-2.9, 3.56, 7.57], [-10.96, 0.31, 7.94], [-1.16, 1.91, 8.37], [-1.7, 5.29, 8.63], [-2.78, 0.9, 9.33], [-5.54, 3.63, 9.44], [-4.55, 5.94, 9.75], [-3.4, 2.86, 9.88], [-2.07, 0.98, 11.26], [-0.96, 3.86, 11.54], [-5.52, 0.1, 11.75], [-2.75, 2.9, 11.82], [-3.88, 4.47, 12.52], [-4.38, 1.83, 12.7], [-5.5, 3.41, 13.38], [-2.75, 0.2, 13.52], [-1.79, 2.45, 13.67], [-0.67, 5.35, 13.93], [-4.84, 3.48, 15.33], [-3.71, 0.39, 15.58], [-2.75, 2.63, 15.74], [-0.0, 5.42, 15.88], [-1.12, 1.0, 16.56], [-1.63, 4.36, 16.74], [-2.75, 5.94, 17.42], [-5.5, 2.73, 17.56], [-4.54, 4.97, 17.72], [-3.42, 1.88, 17.98], [-2.09, 0.01, 19.37], [-0.96, 2.91, 19.63], [-5.5, 5.16, 19.78], [-2.75, 1.95, 19.92], [-3.88, 3.52, 20.6], [-4.38, 0.89, 20.78], [-5.49, 2.46, 21.44], [-2.79, 5.27, 21.64], [-1.81, 1.5, 21.77], [-0.72, 4.43, 22.07], [-4.7, 2.46, 23.31], [-3.55, 5.35, 23.88], [-2.68, 1.74, 23.88], [-0.01, 4.47, 23.99], [-1.03, 0.15, 24.91], [-1.52, 3.49, 25.04], [-2.58, 5.14, 25.82], [-6.16, 1.38, 26.18], [-4.05, 3.69, 25.82], [-3.79, 1.16, 25.93], [-10.39, 4.53, 7.29], [-9.32, 1.42, 7.57], [-8.4, 3.56, 7.57], [-5.46, 0.31, 7.94], [-6.67, 1.91, 8.37], [-7.2, 5.29, 8.63], [-8.28, 0.9, 9.33], [-0.04, 3.63, 9.44], [-10.05, 5.94, 9.75], [-8.9, 2.86, 9.88], [-7.58, 0.98, 11.26], [-6.46, 3.86, 11.54], [-0.02, 0.1, 11.75], [-8.26, 2.9, 11.82], [-9.38, 4.47, 12.52], [-9.88, 1.83, 12.7], [-11.01, 3.41, 13.38], [-8.26, 0.2, 13.52], [-7.29, 2.45, 13.67], [-6.17, 5.35, 13.93], [-10.34, 3.48, 15.33], [-9.22, 0.39, 15.58], [-8.26, 2.63, 15.74], [-5.5, 5.42, 15.88], [-6.63, 1.0, 16.56], [-7.13, 4.36, 16.74], [-8.26, 5.94, 17.42], [-11.01, 2.73, 17.56], [-10.05, 4.97, 17.72], [-8.92, 1.88, 17.98], [-7.59, 0.01, 19.37], [-6.47, 2.91, 19.63], [-11.01, 5.16, 19.78], [-8.26, 1.95, 19.92], [-9.38, 3.52, 20.6], [-9.88, 0.89, 20.78], [-0.02, 2.47, 21.45], [-8.18, 5.2, 21.51], [-7.28, 1.49, 21.76], [-6.11, 4.38, 22.09], [-10.42, 2.5, 23.38], [-9.15, 5.32, 23.54], [-8.42, 1.61, 23.7], [-5.28, 4.27, 23.99], [-6.5, 5.73, 24.74], [-6.97, 3.12, 24.85], [-8.16, 4.7, 25.25], [-0.07, 2.04, 26.09], [-9.87, 3.86, 25.63], [-8.81, 0.67, 25.85], [-5.0, 0.39, 48.69], [-2.31, 1.85, 48.71], [-5.0, 3.3, 48.69], [-3.25, 3.33, 48.41], [-5.93, 1.85, 48.42], [-3.25, 0.37, 48.42], [-5.97, 4.85, 48.46], [-6.0, 1.85, 46.54], [-3.24, 3.36, 46.53], [-6.0, 4.85, 46.45], [-3.24, 0.35, 46.53], [-4.19, 4.85, 45.9], [-6.94, 3.35, 45.9], [-4.18, 1.85, 45.88], [-6.94, 0.36, 45.9], [-6.96, 3.35, 44.0], [-4.21, 4.85, 44.0], [-6.96, 0.35, 44.0], [-4.21, 1.85, 44.0], [-5.15, 0.35, 43.37], [-2.39, 1.85, 43.37], [-5.15, 3.35, 43.37], [-2.39, 4.85, 43.37], [-2.38, 1.85, 41.49], [-5.13, 0.35, 41.49], [-2.38, 4.85, 41.49], [-5.13, 3.35, 41.49], [-6.06, 1.85, 40.86], [-3.31, 3.35, 40.86], [-6.06, 4.85, 40.86], [-3.31, 0.35, 40.86], [-3.29, 3.35, 38.98], [-6.05, 1.85, 38.98], [-3.29, 0.35, 38.98], [-6.05, 4.85, 38.98], [-6.98, 3.35, 38.35], [-4.23, 4.85, 38.35], [-6.98, 0.35, 38.35], [-4.23, 1.85, 38.35], [-4.21, 4.85, 36.47], [-6.96, 3.35, 36.47], [-4.21, 1.85, 36.47], [-6.96, 0.35, 36.47], [-2.39, 1.85, 35.84], [-5.15, 0.35, 35.84], [-2.39, 4.85, 35.84], [-5.15, 3.35, 35.84], [-5.13, 0.35, 33.95], [-7.88, 4.85, 33.95], [-5.13, 3.35, 33.95], [-7.88, 1.85, 33.95], [-3.31, 3.35, 33.32], [-6.06, 1.85, 33.32], [-3.31, 0.35, 33.32], [-6.06, 4.85, 33.32], [-6.11, 1.85, 31.45], [-3.34, 3.35, 31.45], [-6.07, 4.83, 31.42], [-3.32, 0.32, 31.43], [-4.26, 4.82, 30.77], [-7.02, 3.35, 30.72], [-4.28, 1.83, 30.92], [-7.05, 0.33, 30.89], [-7.05, 3.32, 28.74], [-4.32, 4.83, 28.81], [-6.98, 0.31, 29.05], [-4.38, 1.73, 29.11], [-5.29, 0.3, 28.41], [-8.06, 4.91, 28.21], [-5.15, 3.18, 28.25], [-8.04, 1.77, 28.38], [-3.74, 2.48, 26.92], [-10.5, 3.39, 48.69], [-7.81, 4.85, 48.71], [-10.5, 0.31, 48.69], [-8.75, 0.33, 48.41], [-0.43, 4.85, 48.42], [-8.75, 3.37, 48.42], [-0.46, 1.85, 48.46], [-0.5, 4.85, 46.54], [-8.74, 0.36, 46.53], [-0.49, 1.85, 46.45], [-8.74, 3.34, 46.53], [-9.69, 1.85, 45.9], [-1.44, 0.35, 45.9], [-9.69, 4.85, 45.88], [-1.44, 3.35, 45.9], [-1.46, 0.35, 44.0], [-9.72, 1.85, 44.0], [-1.46, 3.35, 44.0], [-9.72, 4.85, 44.0], [-10.65, 3.35, 43.37], [-7.9, 4.85, 43.37], [-10.65, 0.35, 43.37], [-7.9, 1.85, 43.37], [-7.88, 4.85, 41.49], [-10.63, 3.35, 41.49], [-7.88, 1.85, 41.49], [-10.63, 0.35, 41.49], [-0.56, 4.85, 40.86], [-8.82, 0.35, 40.86], [-0.56, 1.85, 40.86], [-8.82, 3.35, 40.86], [-8.8, 0.35, 38.98], [-0.54, 4.85, 38.98], [-8.8, 3.35, 38.98], [-0.54, 1.85, 38.98], [-1.48, 0.35, 38.35], [-9.73, 1.85, 38.35], [-1.48, 3.35, 38.35], [-9.73, 4.85, 38.35], [-9.72, 1.85, 36.47], [-1.46, 0.35, 36.47], [-9.72, 4.85, 36.47], [-1.46, 3.35, 36.47], [-7.9, 4.85, 35.84], [-10.65, 3.35, 35.84], [-7.9, 1.85, 35.84], [-10.65, 0.35, 35.84], [-10.63, 3.35, 33.95], [-2.38, 1.85, 33.95], [-10.63, 0.35, 33.95], [-2.38, 4.85, 33.95], [-8.82, 0.35, 33.32], [-0.56, 4.85, 33.32], [-8.82, 3.35, 33.32], [-0.56, 1.85, 33.32], [-0.6, 4.86, 31.42], [-8.85, 0.34, 31.47], [-0.61, 1.88, 31.44], [-8.82, 3.36, 31.45], [-9.79, 1.86, 30.91], [-1.52, 0.38, 30.72], [-9.78, 4.85, 30.84], [-1.56, 3.38, 30.8], [-1.54, 0.42, 28.76], [-9.87, 1.95, 29.09], [-1.56, 3.42, 28.88], [-9.89, 4.75, 28.96], [-10.81, 3.31, 28.41], [-2.56, 1.97, 28.29], [-10.6, 0.39, 28.29], [-2.48, 4.93, 28.13], [-8.91, 0.44, 27.45]], "relaxed_positions_A": [[-4.89, 4.53, 7.29], [-3.82, 1.42, 7.57], [-2.9, 3.56, 7.57], [-10.96, 0.31, 7.94], [-1.16, 1.91, 8.37], [-1.7, 5.29, 8.63], [-2.78, 0.9, 9.33], [-5.54, 3.63, 9.44], [-4.55, 5.94, 9.75], [-3.4, 2.86, 9.88], [-2.07, 0.98, 11.26], [-0.96, 3.86, 11.54], [-5.52, 0.1, 11.75], [-2.75, 2.9, 11.82], [-3.88, 4.47, 12.52], [-4.38, 1.83, 12.7], [-5.5, 3.41, 13.38], [-2.75, 0.2, 13.52], [-1.79, 2.45, 13.67], [-0.67, 5.35, 13.93], [-4.84, 3.48, 15.33], [-3.71, 0.39, 15.58], [-2.75, 2.63, 15.74], [0.0, 5.42, 15.88], [-1.12, 1.0, 16.56], [-1.63, 4.36, 16.74], [-2.75, 5.94, 17.42], [-5.5, 2.73, 17.56], [-4.54, 4.97, 17.72], [-3.42, 1.88, 17.98], [-2.09, 0.01, 19.37], [-0.96, 2.91, 19.63], [-5.5, 5.16, 19.78], [-2.75, 1.95, 19.92], [-3.88, 3.52, 20.6], [-4.38, 0.89, 20.78], [-5.49, 2.46, 21.45], [-2.79, 5.27, 21.66], [-1.81, 1.5, 21.76], [-0.71, 4.43, 22.06], [-4.7, 2.47, 23.3], [-3.56, 5.36, 23.87], [-2.69, 1.75, 23.9], [-0.0, 4.48, 23.99], [-1.03, 0.16, 24.89], [-1.53, 3.5, 25.01], [-2.58, 5.15, 25.83], [-6.17, 1.39, 26.17], [-4.07, 3.69, 25.8], [-3.8, 1.17, 25.93], [-10.39, 4.53, 7.29], [-9.32, 1.42, 7.57], [-8.4, 3.56, 7.57], [-5.46, 0.31, 7.94], [-6.67, 1.91, 8.37], [-7.2, 5.29, 8.63], [-8.28, 0.9, 9.33], [-0.04, 3.63, 9.44], [-10.05, 5.94, 9.75], [-8.9, 2.86, 9.88], [-7.58, 0.98, 11.26], [-6.46, 3.86, 11.54], [-0.02, 0.1, 11.75], [-8.26, 2.9, 11.82], [-9.38, 4.47, 12.52], [-9.88, 1.83, 12.7], [-11.01, 3.41, 13.38], [-8.26, 0.2, 13.52], [-7.29, 2.45, 13.67], [-6.17, 5.35, 13.93], [-10.34, 3.48, 15.33], [-9.22, 0.39, 15.58], [-8.26, 2.63, 15.74], [-5.5, 5.42, 15.88], [-6.63, 1.0, 16.56], [-7.13, 4.36, 16.74], [-8.26, 5.94, 17.42], [-11.01, 2.73, 17.56], [-10.05, 4.97, 17.72], [-8.92, 1.88, 17.98], [-7.59, 0.01, 19.37], [-6.47, 2.91, 19.63], [-11.01, 5.16, 19.78], [-8.26, 1.95, 19.92], [-9.38, 3.52, 20.6], [-9.88, 0.89, 20.78], [-0.02, 2.47, 21.46], [-8.18, 5.2, 21.52], [-7.29, 1.49, 21.75], [-6.1, 4.39, 22.08], [-10.42, 2.5, 23.38], [-9.14, 5.31, 23.54], [-8.42, 1.6, 23.71], [-5.29, 4.27, 24.0], [-6.5, 5.74, 24.74], [-6.97, 3.13, 24.83], [-8.16, 4.7, 25.29], [-0.08, 2.04, 26.08], [-9.88, 3.87, 25.63], [-8.81, 0.69, 25.84], [-5.0, 0.4, 48.7], [-2.31, 1.85, 48.71], [-5.0, 3.31, 48.7], [-3.25, 3.33, 48.42], [-5.93, 1.85, 48.42], [-3.25, 0.37, 48.42], [-5.97, 4.85, 48.46], [-6.01, 1.86, 46.55], [-3.24, 3.36, 46.54], [-6.0, 4.85, 46.46], [-3.24, 0.35, 46.54], [-4.19, 4.85, 45.91], [-6.94, 3.35, 45.91], [-4.19, 1.85, 45.89], [-6.94, 0.36, 45.91], [-6.97, 3.36, 44.01], [-4.21, 4.85, 44.01], [-6.97, 0.36, 44.01], [-4.21, 1.86, 44.01], [-5.15, 0.36, 43.38], [-2.4, 1.86, 43.38], [-5.15, 3.36, 43.38], [-2.4, 4.85, 43.38], [-2.38, 1.86, 41.5], [-5.13, 0.36, 41.5], [-2.38, 4.85, 41.5], [-5.13, 3.36, 41.5], [-6.07, 1.86, 40.87], [-3.31, 3.36, 40.87], [-6.07, 4.85, 40.87], [-3.31, 0.36, 40.87], [-3.3, 3.36, 38.98], [-6.05, 1.86, 38.98], [-3.3, 0.36, 38.98], [-6.05, 4.85, 38.98], [-6.98, 3.36, 38.36], [-4.23, 4.85, 38.36], [-6.98, 0.36, 38.36], [-4.23, 1.86, 38.36], [-4.21, 4.85, 36.47], [-6.97, 3.36, 36.47], [-4.21, 1.86, 36.47], [-6.97, 0.36, 36.47], [-2.4, 1.86, 35.84], [-5.15, 0.36, 35.84], [-2.4, 4.85, 35.84], [-5.15, 3.36, 35.84], [-5.13, 0.36, 33.96], [-7.88, 4.85, 33.96], [-5.13, 3.36, 33.96], [-7.88, 1.86, 33.96], [-3.31, 3.36, 33.33], [-6.07, 1.86, 33.33], [-3.31, 0.36, 33.33], [-6.07, 4.85, 33.33], [-6.1, 1.86, 31.45], [-3.33, 3.36, 31.46], [-6.07, 4.83, 31.43], [-3.32, 0.33, 31.43], [-4.26, 4.82, 30.77], [-7.02, 3.36, 30.72], [-4.28, 1.83, 30.92], [-7.05, 0.34, 30.89], [-7.04, 3.33, 28.75], [-4.31, 4.83, 28.82], [-6.98, 0.32, 29.04], [-4.38, 1.74, 29.11], [-5.29, 0.31, 28.4], [-8.05, 4.92, 28.19], [-5.14, 3.19, 28.23], [-8.03, 1.78, 28.37], [-3.75, 2.49, 26.91], [-10.51, 3.4, 48.7], [-7.82, 4.85, 48.71], [-10.51, 0.31, 48.7], [-8.75, 0.33, 48.42], [-0.43, 4.85, 48.42], [-8.75, 3.37, 48.42], [-0.47, 1.85, 48.46], [-0.5, 4.85, 46.55], [-8.75, 0.36, 46.54], [-0.49, 1.86, 46.46], [-8.74, 3.35, 46.54], [-9.69, 1.86, 45.91], [-1.44, 0.35, 45.91], [-9.69, 4.85, 45.89], [-1.44, 3.36, 45.91], [-1.46, 0.36, 44.01], [-9.72, 1.86, 44.01], [-1.46, 3.36, 44.01], [-9.72, 4.85, 44.01], [-10.65, 3.36, 43.38], [-7.9, 4.85, 43.38], [-10.65, 0.36, 43.38], [-7.9, 1.86, 43.38], [-7.88, 4.85, 41.5], [-10.63, 3.36, 41.5], [-7.88, 1.86, 41.5], [-10.63, 0.36, 41.5], [-0.56, 4.85, 40.87], [-8.82, 0.36, 40.87], [-0.56, 1.86, 40.87], [-8.82, 3.36, 40.87], [-8.8, 0.36, 38.98], [-0.55, 4.85, 38.98], [-8.8, 3.36, 38.98], [-0.55, 1.86, 38.98], [-1.48, 0.36, 38.36], [-9.74, 1.86, 38.36], [-1.48, 3.36, 38.36], [-9.74, 4.85, 38.36], [-9.72, 1.86, 36.47], [-1.46, 0.36, 36.47], [-9.72, 4.85, 36.47], [-1.46, 3.36, 36.47], [-7.9, 4.85, 35.84], [-10.65, 3.36, 35.84], [-7.9, 1.86, 35.84], [-10.65, 0.36, 35.84], [-10.63, 3.36, 33.96], [-2.38, 1.86, 33.96], [-10.63, 0.36, 33.96], [-2.38, 4.85, 33.96], [-8.82, 0.36, 33.33], [-0.56, 4.85, 33.33], [-8.82, 3.36, 33.33], [-0.56, 1.86, 33.33], [-0.6, 4.87, 31.43], [-8.85, 0.35, 31.47], [-0.61, 1.89, 31.44], [-8.83, 3.37, 31.45], [-9.78, 1.86, 30.91], [-1.51, 0.39, 30.72], [-9.78, 4.86, 30.83], [-1.56, 3.39, 30.81], [-1.54, 0.43, 28.76], [-9.87, 1.95, 29.09], [-1.55, 3.43, 28.89], [-9.89, 4.76, 28.96], [-10.8, 3.32, 28.39], [-2.56, 1.98, 28.28], [-10.6, 0.4, 28.28], [-2.47, 4.94, 28.14], [-8.91, 0.45, 27.45]], "largest_force_eV_per_A": 0.046}, "notes_on_the_results": {"warnings": ["The slab of SiC carries a field, by which its levels are put 0.20 eV higher at the interface than in its middle. The values are less sure for that.", "Alone, the slab of SiC has states deep in its gap, as a face that isn't fully reconstructed does. Its bare levels, the dipole and the work may therefore be far from a real surface's, and so may the line-up where the crystals hardly bond.", "The joined cell has rearranged, moving an atom of Si in SiC by 2.0 Å, and another search could end elsewhere.", "Alone, the slab of SiC has rearranged, moving an atom of Si by 2.0 Å. Its bare levels are that slab's, and the work is measured against it.", "The comparison with measurements ranked the pairs of endings by their works of separation less the learned potential's costs of cutting their faces, and wasn't repeated with this ranking."]}, "run_times": ["structure search with the learned potential PET-MAD and D3 (244 atoms): 646 s on 16 vCPUs (AMD EPYC).", "r²SCAN+rVV10 potentials and edges of a bulk crystal in our DFT code, 2 runs (2 to 10 atoms): 6 s each on 16 vCPUs (AMD EPYC, Intel Xeon).", "HSE06 band edges of a bulk crystal in our DFT code, 2 runs (2 to 10 atoms): 8 to 25 s each on 16 vCPUs (Intel Xeon).", "r²SCAN+rVV10 relaxation of a slab in our DFT code, 5 runs (100 to 244 atoms): 120 to 1,112 s each on 16 vCPUs (AMD EPYC, Intel Xeon).", "r²SCAN+rVV10 single point of a slab in our DFT code, 5 runs (100 to 244 atoms): 47 to 334 s each on 16 vCPUs (AMD EPYC, Intel Xeon).", "r²SCAN+rVV10 single points of two or three slabs that differ in their far faces, for the ranking, in our DFT code (72 to 80 atoms): 92 s on 16 vCPUs (Intel Xeon).", "HSE06 band edges of CaSnO₃, at listed points and over the zone, in our DFT code (10 atoms): 15 s on 16 vCPUs (AMD EPYC).", "HSE06 band edges of SiC, at listed points and over the zone, in our DFT code (2 atoms): 7 s on 16 vCPUs (Intel Xeon)."]}